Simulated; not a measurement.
{"property": "how strain changes a point defect's energies", "host": "zinc-blende BN", "formula": "BN", "defect": "Be on a site of B paired with Si on a site of B", "symbol": "Be_B–Si_B", "method": "Plane-wave PAW DFT, in a supercell of 256 sites with one k-point away from Γ, Gaussian smearing of 0.01 eV and no symmetry, at 0 K and without vibrations, dispersion or spin–orbit coupling. Each charge starts from its own lowest site, structure and spin, which a search of many sites, rebonded shapes and random moves had found in r²SCAN and HSE06, without strain and with an older build. HSE06 relaxed the atoms to 0.005 eV/Å without strain, and to 0.01 at each strain of the series. DD-r²SCAN and r²SCAN each moved the atoms again, without strain. Each method has its own lattice and elastic constants, and its cutoff's middle is 510 eV in HSE06, 570 eV in DD-r²SCAN and 570 eV in r²SCAN. DD-r²SCAN is a dielectric-dependent global hybrid on r²SCAN, whose 22.4% of exact exchange is the inverse of r²SCAN's optical permittivity. G₀W₀ gives only the slope of the host's gap, on r²SCAN's orbitals and lattice and among 6×6×6 k-points. Each relaxed cell was searched for lower electronic states. A strained one starts from the unstrained structure and magnetic order, so another form may come lower under strain. Dipoles come from the stress less the perfect supercell's, averaged over the defect's own symmetry.", "known_error": "Against measurements, and as a share of their mean size, HSE06 missed the volumes of 12 dopants in Si, Ge, GaAs and diamond by 20% on average, the pressure shifts of 16 levels in Si, Ge, GaAs and InP by 19%, and the traceless dipoles of 6 defects in Si and diamond by 26%, with every clear sign right. Most of those levels' shifts are largely the band's own. No other host was checked, and so no oxide or nitride.", "definitions": "Strain and stress are positive in tension. The conventional cell's a lies along x and its b in the plane of x and y, and tensors are listed as xx, yy, zz, yz, xz and xy. The elastic dipole is minus the formation energy's slope in the strain, with the atoms' chemical potentials fixed. The relaxation volume is that energy's slope in the pressure, where 1 Å³ is 6.24 meV/GPa. It's the crystal's change of volume at a fixed number of sites. An atom's listed neighbours are only its nearest, and may leave out bonds that are over about a tenth longer. Under biaxial strain the crystal is a film on the named plane with a free face, and under uniaxial stress a bar along the named direction with free sides, both by linear elasticity. Slopes are for the printed orientation under each equivalent plane or direction. The series takes at each sign the one that lowers the energy most, as if the defect could turn.", "notes": [], "host_crystal": {"space_group": "F-43m", "a_b_c_Å": {"HSE06": [3.596, 3.596, 3.596], "DD-r²SCAN": [3.592, 3.592, 3.592], "r²SCAN": [3.61, 3.61, 3.61]}, "volume_per_atom_Å3": {"HSE06": 5.81, "DD-r²SCAN": 5.79, "r²SCAN": 5.88}, "bulk_modulus_GPa": {"HSE06": 404, "DD-r²SCAN": 411, "r²SCAN": 390}, "elastic_constants_in_HSE06_GPa": {"C11": 841, "C12": 186, "C44": 482}, "band_gap_eV": {"HSE06": 5.8, "DD-r²SCAN": 6.7, "r²SCAN": 5.0}, "gap_under_pressure_meV_per_GPa": {"HSE06": 3.3, "DD-r²SCAN": 3.8, "r²SCAN": 3.3, "G₀W₀": 5.0}}, "states": [{"charge": 0, "net_spin_μB": 0, "structure_in_HSE06": {"point_group_within_0.04_Å": "m", "in_words": "One Be has 4 N at 1.62 to 1.66 Å, and lies on a site of B, which in the perfect crystal has 4 neighbours at a mean 1.56 Å. One Si has 4 N at 1.65 to 1.69 Å, and lies on a site of B, which in the perfect crystal has 4 neighbours at a mean 1.56 Å.", "nearest_atoms_Å": ["Si 0.91 -0.01 0.91", "Be -0.91 0.01 -0.91", "N -1.83 -0.96 -1.83", "N 0.08 0.95 -1.82", "N 0.00 -1.03 0.00", "N -1.82 0.95 0.08", "N -0.04 0.97 1.90", "N 1.90 0.97 -0.04", "N 1.90 -0.96 1.90"]}, "Bader_charges_and_volumes_in_HSE06": "Be +1.69 e and 1.3 Å³; Si +3.20 e and 2.7 Å³; the perfect host's B +2.24 e and 1.5 Å³; the perfect host's N -2.24 e and 10.1 Å³", "elastic_dipole_eV": {"HSE06": [22.2, 23.9, 22.2, 0.7, -0.8, 0.7], "DD-r²SCAN": [22.4, 24.2, 22.4, 0.7, -0.8, 0.7], "r²SCAN": [21.7, 23.4, 21.7, 0.7, -0.8, 0.7]}, "relaxation_volume_Å3": {"HSE06": 9.0, "DD-r²SCAN": 9.0, "r²SCAN": 9.1}, "slopes_of_the_formation_energy": {"meV_per_%_of_biaxial_strain": {"(0 0 1), (1 0 0)": {"HSE06": -363, "DD-r²SCAN": -369, "r²SCAN": -359}, "(0 1 0)": {"HSE06": -338, "DD-r²SCAN": -345, "r²SCAN": -336}}, "meV_per_%_of_strain_under_uniaxial_stress": {"[1 1 0], [0 1 1]": {"HSE06": -190, "DD-r²SCAN": -194, "r²SCAN": -188}, "[1 -1 0], [0 1 -1]": {"HSE06": -176, "DD-r²SCAN": -179, "r²SCAN": -174}, "[1 0 -1]": {"HSE06": -179, "DD-r²SCAN": -182, "r²SCAN": -176}, "[1 0 1]": {"HSE06": -162, "DD-r²SCAN": -166, "r²SCAN": -161}}}}], "agreement_of_the_methods": "Each of the defect's volumes and slopes has 3 methods. Of the 7 that aren't close to zero, they agree on every sign, and their range is a median 3% of the largest size.", "series_in_HSE06": {"hydrostatic_pressure": {"volume_change_%": [-1.5, 0.0, 1.5], "pressure_GPa": [6.24, 0.0, -5.89], "band_gap_eV": [5.824, 5.805, 5.784], "charge_0": {"change_in_formation_energy_meV": [345, 0, -338], "mean_distance_from_Be_to_its_4_nearest_N_Å": [1.632, 1.642, 1.652], "mean_distance_from_Si_to_its_4_nearest_N_Å": [1.671, 1.677, 1.684]}}, "biaxial_strain_on_(0 0 1)_unless_another_is_named": {"strain_%": [-2.0, -1.0, 0.0, 1.0, 2.0], "stress_GPa": [-20.32, -9.8, 0.0, 9.12, 17.6], "volume_change_per_unit_strain": 1.56, "band_gap_eV": [5.566, 5.687, 5.805, 5.522, 5.257], "charge_0": {"plane": ["(0 1 0)", "(0 1 0)", null, "(0 0 1)", "(0 0 1)"], "change_in_formation_energy_meV": [674, 338, 0, -363, -726], "mean_distance_from_Be_to_its_4_nearest_N_Å": [1.624, 1.633, 1.642, 1.653, 1.664], "mean_distance_from_Si_to_its_4_nearest_N_Å": [1.665, 1.671, 1.677, 1.684, 1.692]}}, "uniaxial_stress_along_[1 1 0]_unless_another_is_named": {"strain_%": [-1.0, 0.0, 1.0], "stress_GPa": [-9.84, 0.0, 9.25], "volume_change_per_unit_strain": 0.79, "band_gap_eV": [5.718, 5.805, 5.655], "charge_0": {"direction": ["[1 0 1]", null, "[1 1 0]"], "change_in_formation_energy_meV": [162, 0, -190], "mean_distance_from_Be_to_its_4_nearest_N_Å": [1.638, 1.642, 1.648], "mean_distance_from_Si_to_its_4_nearest_N_Å": [1.674, 1.677, 1.681]}}}, "run_times": ["HSE06 relaxation and search for lower states of the perfect supercell, in the DFT code (256 atoms): 29 s on one H200.", "HSE06 relaxation and search for lower states, in the DFT code (256 atoms): 34 s on one H100.", "HSE06 relaxations and searches for lower states under strain of the perfect supercell, in the DFT code, 2 runs (256 atoms): 44 to 54 s each on one H100.", "HSE06 relaxations and searches for lower states under strain of the perfect supercell, in the DFT code, 3 runs (256 atoms): 46 to 103 s each on one H200.", "HSE06 relaxations and searches for lower states under strain, in the DFT code (256 atoms): 160 s on one H100.", "DD-r²SCAN relaxation and search for lower states of the perfect supercell, in the DFT code (256 atoms): 29 s on one H200.", "DD-r²SCAN relaxation and search for lower states, in the DFT code (256 atoms): 34 s on one H100.", "r²SCAN relaxation and search for lower states of the perfect supercell, in the DFT code (256 atoms): 100 s on 8 vCPUs (AMD EPYC).", "r²SCAN relaxation and search for lower states, in the DFT code (256 atoms): 142 s on 8 vCPUs (AMD EPYC 9755)."]}